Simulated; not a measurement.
{"reaction": "WH(O)Cl3 + BH3 → WH2(O)Cl2 + BH2Cl", "what": "Exchange of ligands in the gas: Cl on W changes places with H on the B of BH3.", "about": "One reaction of two uncharged molecules in the gas. The first is a precursor for atomic layer or chemical vapour deposition, a fragment of one or the product of its earlier exchanges, and the other a co-reactant, etchant, by-product or radical that it may meet. Such reactions run where doses overlap, and are only analogues of those on a surface. The reaction was listed by rule, so the same pair may react faster in another way, and its molecules may never have been made. Each is taken as a monomer, though some, such as BH3 and many of Al's, dimerise. Formulas show which atoms are joined, and no multiple bonds.", "method": {"program": "PySCF 2.15.1, in Gaussian basis sets with density fitting. Elements beyond Kr have scalar-relativistic core potentials, and lighter ones no relativity.", "search": "The learned potential OrbMol-v2 searched each molecule's shapes, conformers and spins. It sought the path from random guesses with the bonds half made, and by drawing the free molecules together, and followed each saddle down on both sides. Isomers of one complex are taken to interconvert freely.", "structures": "The lowest few forms of each molecule and the lowest path's saddles were relaxed in ωB97X-D3(BJ), in def2-TZVP with def2-SVP on C and H. So were that path's intermediates, and the reactants' complex and the deepest one where the potential binds them by over 34 kJ/mol, in one whole spin. That functional also gave the harmonic vibrations (by finite differences), the dipoles, the Mayer bond orders and the Hirshfeld charges, whose free atoms are spherical, spin-restricted Hartree–Fock ones.", "energies": "Single points on those structures in def2-TZVPD, with no counterpoise correction. ωB97M-V is the main method, and each molecule has the spin that is lowest in it. Open shells are unrestricted, and so is a singlet saddle, pair's complex or molecule with a partly filled d shell, where ωB97X-D3(BJ) finds that lower. Those states were tested for stability only in that functional, from which the others start. The d⁰ molecules of Cr, Ru and Os were tested too, unless a doubt says otherwise, but are taken as open shells only where all four functionals prefer that by 8 kJ/mol or more, since exact exchange favours it. Other singlet molecules are restricted and untested. r²SCAN has no exact exchange, and usually puts barriers too low. Spin–orbit coupling is left out, but for the levels of free O, OH and halogen atoms, which are from separate first-order PBE0 runs in our DFT code.", "CCSD(T)": "On restricted Hartree–Fock orbitals with a frozen core, in def2-TZVPP, plus MP2's change on going to def2-QZVPP. It isn't extrapolated to a complete basis. Transition metals' outer s and p shells, and the d shells of Ga to Br and In to I, are correlated in these valence bases with no counterpoise correction, which overbinds their saddles and complexes (by up to 26 kJ/mol, or 39%, in a few tests in MP2).", "thermal_terms": "Ideal gases at 1 bar, of rigid rotors with unscaled harmonic vibrations, each in one conformer. The entropy of modes under about 100 cm⁻¹ is damped by Grimme's formula. All the methods share these terms.", "rates": "Transition-state theory from the free reactants over each saddle, with Eckart's tunnelling. That is in series with their meeting, as hard spheres 5 Å across, and with the products' parting, by detailed balance with such a meeting (or for a single product, with its falling apart at kT/h). They're forward rates, in the limit of high pressure, with any complex in a steady state. An error of 10 kJ/mol changes one eightfold at 300 °C. The shared entropies' error can be tenfold too, and isn't in the spread."}, "known_errors": ["Against measurements on small molecules, ωB97M-V missed three of our five marks. Its reaction enthalpies are off by 7 kJ/mol on average (8%) in 27 cases with no transition metal, which passed, and by 20 (24%) in 14 with one, which missed. Its 16 rates of abstraction are off threefold on average, which passed. Its 12 other rates are off twentyfold, and their changes between like cases by 106%, which missed. The worst are its only two of transition metals: Ti(NMe2)4 with NH3 is ten million times too slow, for no known reason, and Fe(CO)4 with H2, which changes spin, 20,000 times too fast. Its 20 activation energies are off by 7 kJ/mol (42%), which missed. In that order CCSD(T), which lacks that Ti case, is off by 6%, 16%, elevenfold, eightfold and 21%. Four more cases have no calculated rate. Nearly all the rates are of silanes and germanes, and none is of Mo, W, Ru, Rh or Ir, nor of an exchange between centres, a silylation, an addition to an oxo or a transfer of O.", "In 47 random cases with a rate, most of them small, a separate search from other random starts gave one over ten times higher in 1 (2%), by 300,000 times, and over ten times lower in 2.", "DFT refines only the potential's lowest saddle for a stage, unless that fails. "], "molecules": {"WH(O)Cl3": {"spin": "singlet", "reacting_bonds": ["W–Cl 2.27 Å, order 1.13"], "charges_e": ["W +0.64"], "dipole_D": 0.66, "symmetry_number": 1}, "BH3": {"spin": "singlet", "reacting_bonds": ["B–H 1.20 Å, order 0.98"], "charges_e": ["B +0.18"], "dipole_D": 0.0, "symmetry_number": 6}, "WH2(O)Cl2": {"spin": "singlet", "reacting_bonds": ["W–H 1.68 Å, order 0.92"], "charges_e": ["W +0.60"], "dipole_D": 0.75, "symmetry_number": 1}, "BH2Cl": {"spin": "singlet", "reacting_bonds": ["B–Cl 1.74 Å, order 1.32"], "charges_e": ["B +0.17"], "dipole_D": 0.64, "symmetry_number": 2}}, "reaction_enthalpy_at_298_K_kJ_mol": {"ωB97M-V": -34.8, "PW6B95-D3(BJ)": -26.6, "PBE0-D3(BJ)": -29.5, "r²SCAN-D4": -19.5, "CCSD(T)": -30.7, "range": "15.3 kJ/mol, 54% of their mean size", "signs": "agree"}, "of_which_zero_point_kJ_mol": 3.7, "reaction_entropy_at_298_K_J_mol_K": 18.1, "ωB97M-V_reaction_free_energy_at_1_bar_kJ_mol": {"100 °C": -41.6, "200 °C": -43.3, "300 °C": -45.0, "400 °C": -46.6}, "paths": [{"whole_spin": "singlet", "tries": 64, "path": "The lowest found. A lower one may exist.", "stages": [{"no_barrier": "On the potential the free reactants can fall together into an intermediate with both the old and the new bonds with no barrier. ωB97X-D3(BJ) single points at 20 places on that approach, from +2 to -61 kJ/mol over those molecules in their lowest spins, show none over 4 kJ/mol, though one between two of them wouldn't show, and that functional and basis tend to bind more than ωB97M-V does."}, {"no_barrier": "On the potential the free products can fall together into an intermediate with both the old and the new bonds with no barrier. ωB97X-D3(BJ) single points at 19 places on that approach, from +1 to -65 kJ/mol over those molecules in their lowest spins, show none over 4 kJ/mol, though one between two of them wouldn't show, and that functional and basis tend to bind more than ωB97M-V does."}], "lowest_complexes_found": [{"what": "an intermediate with both the old and the new bonds", "enthalpy_over_the_free_reactants_at_298_K_kJ_mol": {"ωB97M-V": -65.7, "PW6B95-D3(BJ)": -72.6, "PBE0-D3(BJ)": -76.1, "r²SCAN-D4": -67.4, "range": "10.4 kJ/mol, 15% of their mean size", "signs": "agree"}, "entropy_at_298_K_J_mol_K": -151.6, "parting": ["W–Cl 2.60 Å, order 0.41", "B–H 1.35 Å, order 0.43"], "forming": ["W–H 1.82 Å, order 0.48", "B–Cl 1.89 Å, order 0.86"], "other_bonds_between_the_two": ["W–B 2.68 Å, order 0.23"], "charge_on_the_first_reactants_atoms_e": 0.14}, {"what": "the reactants' complex", "enthalpy_over_the_free_reactants_at_298_K_kJ_mol": {"ωB97M-V": -73.7, "PW6B95-D3(BJ)": -89.9, "PBE0-D3(BJ)": -95.2, "r²SCAN-D4": -94.7, "range": "21.5 kJ/mol, 24% of their mean size", "signs": "agree"}, "entropy_at_298_K_J_mol_K": -164.1, "parting": ["W–Cl 2.26 Å, order 1.21", "B–H 1.36 Å, order 0.43"], "forming": ["W–H 1.88 Å, order 0.50", "B–Cl 3.38 Å, order 0.00"], "other_bonds_between_the_two": ["W–B 2.42 Å, order 0.26", "O–B 1.49 Å, order 0.72"], "charge_on_the_first_reactants_atoms_e": 0.13}]}], "rates": {"no_saddle": "The methods enter only by the reaction's free energy, so their agreement says nothing of the rate's error.", "°C": [100, 200, 300, 400], "log10_rate_constant_cm3_per_molecule_and_s": {"hard spheres": [-9.2, -9.2, -9.1, -9.1]}, "ωB97M-V_log10_chance_per_collision": [0.0, 0.0, 0.0, 0.0], "ωB97M-V_limited_at_300_°C_by": "the reactants' meeting, so this is only a ceiling, and the need to line up can make the real rate far lower"}, "run_times": ["search over shapes, conformers and spins, with the learned potential OrbMol-v2, 4 runs (4 to 6 atoms): 12 to 24 s each on 4 vCPUs (AMD EPYC).", "ωB97X-D3(BJ) relaxations and vibrations, and single points in four functionals, in PySCF, 3 runs (6 atoms): 228 to 318 s each on 8 vCPUs (AMD EPYC, Intel Xeon).", "ωB97X-D3(BJ) relaxations and vibrations, and single points in four functionals, in PySCF, 2 runs (4 atoms): 14 to 18 s each on 4 vCPUs (AMD EPYC).", "search for a reaction's path, with the learned potential OrbMol-v2 (10 atoms): 266 s on 16 vCPUs (AMD EPYC).", "ωB97X-D3(BJ) single points along a path, in PySCF, 2 runs (10 atoms): 140 to 248 s each on 8 vCPUs (AMD EPYC).", "ωB97X-D3(BJ) relaxation of a complex, its vibrations, and single points in four functionals, in PySCF, 2 runs (10 atoms): 1,112 to 1,279 s each on 8 vCPUs (AMD EPYC).", "CCSD(T) in a triple-zeta basis, and MP2 in that and a quadruple-zeta one, in PySCF, 2 runs (6 atoms): 121 to 477 s each on 8 vCPUs (AMD EPYC).", "CCSD(T) in a triple-zeta basis, and MP2 in that and a quadruple-zeta one, in PySCF, 2 runs (4 atoms): 5 to 42 s each on 4 vCPUs (AMD EPYC).", "search for forms with the ligands in other places, with the learned potential OrbMol-v2 (6 atoms): 34 s on 4 vCPUs (Intel Xeon)."]}